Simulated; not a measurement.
{"formula": "SrGa5", "space_group": "I4/mmm", "property": "plasma frequency and Fermi velocity", "method": {"name": "r²SCAN", "program": "The DFT code and BoltzTraP2 26.3.1", "known_error": "In our tests on 28 metals, its plasma frequencies missed the measured ones by 13% in the median and were mostly too high, most of all in the magnets Fe and FeSn, at 1.7 and 2.6 times the measured."}, "notes": ["BoltzTraP2 interpolated the bands from 1380 irreducible k-points. The sums over the Fermi surface are at 300 K, without spin–orbit coupling. The plasma frequency is Drude's, unscreened. All electrons are taken to have one mean free path λ, which isn't calculated. Correlations that make electrons heavier are left out."], "values": {"plasma_frequency_eV": 4.99, "rms_fermi_velocity_1e5_m_per_s": 9.2, "resistivity_times_mean_free_path_1e-16_ohm_m2": 19.7, "lowest_plasma_frequency_eV": 1.49, "highest_plasma_frequency_eV": 6.02, "resistivity_times_mean_free_path_along_best_axis_1e-16_ohm_m2": 13.9, "resistivity_times_mean_free_path_along_worst_axis_1e-16_ohm_m2": 126}, "structure": {"cell": {"a": 4.398, "c": 26.071}, "sites": [["Sr", "4e", 0, 0, 0.1497], ["Ga", "4d", 0, 0.5, 0.25], ["Ga", "4e", 0, 0, 0.3042], ["Ga", "4e", 0, 0, 0.4014], ["Ga", "8g", 0, 0.5, 0.047]], "relaxed_in": "r²SCAN", "starting_structure": "a guess, made by putting other elements into another crystal's structure, and relaxing or resizing it with learned potentials"}, "ground_state": {"method": "r²SCAN", "program": "dft", "energy_above_hull_meV_per_atom": 24, "magnetic_order": "none"}, "notes_on_the_results": {"notes": ["The plasma frequency is 6.02 eV in the ab plane and 1.49 along c, with a root mean square of 4.99. On their own k-mesh, these sums have 0.24 states per eV and atom at the Fermi level.", "The resistivity times λ is 13.9 × 10⁻¹⁶ Ω m² in the ab plane and 126 along c, with a harmonic mean of 19.7."]}, "run_times": {"this_property": ["r²SCAN single point with band energies (12 atoms, 243 k-points, bands at 40 k-points): 22 s on 4 vCPUs (AMD EPYC).", "r²SCAN single point with band energies, 8 runs (12 atoms, 243 k-points): from 13 s (bands at 218 k-points) to 46 s (bands at 1,380 k-points) on 16 vCPUs (AMD EPYC), summing to 3.1 min.", "BoltzTraP2, band interpolation and Boltzmann transport, 5 runs (12 atoms, 4 bands): from 4 s (40 irreducible k-points) to 18 s (1,380 irreducible k-points) on 4 vCPUs (AMD EPYC), summing to 41 s.", "Together these used 54 vCPU-minutes."]}}